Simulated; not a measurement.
{"property": "wetting of a surface by a metal: the energies of its first pseudomorphic layers", "metal": "Ir", "substrate": "Au(110)", "series": ["Whole layers on Au(110), by the metal", "Whole layers of Ir, by the substrate"], "slab": "The slab was cut from the bulk crystal, and its lowest 3 atoms are held. Its cell has 11 atoms.", "method": "Plane-wave PAW DFT, with a dipole correction, a 17×12 k-mesh shifted off Γ and 0.15 eV of Gaussian smearing, from which the energies are extrapolated to none. r²SCAN+rVV10 (cutoff 570 eV) chose the structures. PBEsol (420 eV), rev-vdW-DF2 (420 eV) and RPBE (420 eV) relaxed those again wherever they give a value, with no wider search. Each of these has its own lattice constant. In the DFT code each final energy had a search for lower electronic states with collinear spins, which doesn't try every magnetic order. There is no spin–orbit, zero-point or thermal term, and no vibrations were calculated. The free atom is in each method's lowest state, which needn't be the real atom's.", "search": "Each layer has one atom in the face's smallest cell. It was relaxed from each deep hollow of the best stack so far. The stacks of two and three were also built whole on the clean slab, with each layer in either of its two deepest places, and relaxed. Each method then relaxed the best again from a shifted start with no symmetry, while the other places may be saddles. The buried layer began as the first, with its atom and the substrate's top one swapped. The face's smallest cell allows nothing with a longer period, such as a slightly denser or looser layer, a dislocation, a ripple, or an alloy or antiferromagnetic order within a layer, any of which could lie lower. The clean face is unreconstructed too, which favours wetting where the real one reconstructs.", "definitions": "A layer's energy is the best stack's with it less the best without it, for each atom, over the unstrained bulk metal. If the first is negative, a whole layer is lower than large islands on this bare surface, so the metal wets it in equilibrium. If it's positive, this pseudomorphic layer alone doesn't wet.", "known_errors": "This method missed our own mark against measurements. In r²SCAN+rVV10 the first layer's sign gave the observed growth in 29 of 35 pairs, and wrongly said 'wets' in 1 and 'does not wet' in 5, while guessing that metals alone are wetted gets 29. Most of the latter misses are cobalt's. Real growth needn't be in equilibrium, and no nitride or carbide was among those pairs. On twelve of their own faces, metals' layers, which should be zero, were within 0.04 eV of it (about 1% of their cohesive energies). The smallest cell can hold a layer that isn't stable. ", "doubts": ["Some of these results are doubtful; see the notes after them."], "layers'_energies_over_the_bulk_metal_eV": {"layer 1": {"r²SCAN+rVV10": 2.09, "PBEsol": 2.07, "rev-vdW-DF2": 1.99, "RPBE": 1.91}, "layer 2": {"r²SCAN+rVV10": -0.03, "PBEsol": -0.05, "rev-vdW-DF2": 0.0, "RPBE": 0.12}, "layer 3": {"r²SCAN+rVV10": 0.56, "PBEsol": 0.56, "rev-vdW-DF2": 0.51, "RPBE": 0.43}}, "agreement_on_the_sign": {"layer 1": "all 4 methods agree", "layer 2": "the methods disagree", "layer 3": "all 4 methods agree"}, "first_layer's_change_of_the_surface_energy_J_per_m2": {"r²SCAN+rVV10": 2.81, "PBEsol": 2.81, "rev-vdW-DF2": 2.64, "RPBE": 2.45}, "first_layer's_binding_against_free_atoms_eV": {"r²SCAN+rVV10": 5.49, "PBEsol": 6.31, "rev-vdW-DF2": 5.72, "RPBE": 4.62}, "first_layer_buried_under_the_substrate's_top_layer_over_lying_on_it_eV": {"r²SCAN+rVV10": -0.51, "PBEsol": -0.56, "rev-vdW-DF2": -0.48, "RPBE": -0.35}, "free_atom's_unpaired_electrons": {"r²SCAN+rVV10": 3.0, "PBEsol": 3.0, "rev-vdW-DF2": 3.0, "RPBE": 3.0}, "bulk_metal_cohesive_energy_eV": {"r²SCAN+rVV10": 7.58, "PBEsol": 8.38, "rev-vdW-DF2": 7.71, "RPBE": 6.53}, "in_r²SCAN+rVV10": {"surface_cell_ang": [[2.9, 0.0], [0.0, 4.101]], "bulk_metal": "fcc, with a = 3.834 Å", "principal_strains_of_the_layers_percent": {"against its own fcc (110)": [7.0, 7.0]}, "clean_slab": {"work_function_eV": 4.99}, "with 1 layer": {"neighbours_beneath_from_the_first_layer_up": ["4 Au at 2.60 Å and 1 Au at 2.66 Å, and straight above Au at a depth of 2.66 Å"], "bader_charges_from_the_first_layer_up_e": [0.02], "Hirshfeld_moments_from_the_first_layer_up_muB": [0.0], "top_layer's_d_band_centre_within_-10_to_8_eV_of_the_Fermi_level_eV": -1.61, "work_function_eV": 5.15, "atoms_ang": ["Au 0.000 0.000 2.000", "Au 1.450 2.050 3.450", "Au 0.000 0.000 4.900", "Au 1.450 2.050 6.354", "Au 0.000 0.000 7.798", "Au 1.450 2.050 9.256", "Au 0.000 0.000 10.696", "Au 1.450 2.050 12.149", "Au 0.000 0.000 13.612", "Au 1.450 2.050 14.965", "Au 0.000 0.000 16.955", "Ir 1.450 2.050 17.620"]}, "with 2 layers": {"neighbours_beneath_from_the_first_layer_up": ["2 Au at 2.85 Å and 1 Au at 3.24 Å", "2 Ir at 2.58 Å, 2 Ir at 2.66 Å and 1 Au at 2.69 Å"], "best_stack_grown_layer_by_layer_over_this_one_eV": 0.67, "bader_charges_from_the_first_layer_up_e": [-0.02, 0.0], "Hirshfeld_moments_from_the_first_layer_up_muB": [0.0, 0.0], "top_layer's_d_band_centre_within_-10_to_8_eV_of_the_Fermi_level_eV": -1.92, "work_function_eV": 5.7, "atoms_ang": ["Au 0.000 0.000 2.000", "Au 1.450 2.050 3.450", "Au 0.000 0.000 4.900", "Au 1.450 2.050 6.349", "Au 0.000 0.000 7.810", "Au 1.450 2.050 9.251", "Au 0.000 0.000 10.714", "Au 1.449 2.050 12.160", "Au 0.006 -0.001 13.602", "Au 1.471 2.050 15.087", "Au -0.014 -0.001 16.425", "Ir 2.125 2.050 18.259", "Ir 3.647 4.100 19.003"]}, "with 3 layers": {"neighbours_beneath_from_the_first_layer_up": ["1 Au at 2.78 Å and 4 Au at 2.83 Å, and straight above Au at a depth of 2.78 Å", "2 Ir at 2.61 Å", "4 Ir at 2.57 Å and 2 Ir at 2.59 Å"], "bader_charges_from_the_first_layer_up_e": [0.06, 0.01, -0.03], "Hirshfeld_moments_from_the_first_layer_up_muB": [0.0, 0.0, 0.0], "top_layer's_d_band_centre_within_-10_to_8_eV_of_the_Fermi_level_eV": -2.49, "work_function_eV": 5.44, "atoms_ang": ["Au 0.000 0.000 2.000", "Au 1.450 2.050 3.450", "Au 0.000 0.000 4.900", "Au 1.450 2.051 6.351", "Au 0.000 0.001 7.801", "Au 1.450 2.052 9.252", "Au 0.000 0.002 10.698", "Au 1.450 2.052 12.154", "Au 0.000 0.002 13.595", "Au 1.450 2.052 15.040", "Au 0.000 0.002 16.516", "Ir 1.450 2.052 17.824", "Ir 1.450 4.103 19.442", "Ir 2.900 6.153 19.975"]}, "with the buried layer": {"top_atoms_ang": ["Au 0.000 0.000 13.616", "Au 1.450 2.050 15.004", "Ir 0.000 0.000 16.505", "Au 1.450 2.050 17.726"]}}, "notes_on_the_results": {"doubts": ["In r²SCAN+rVV10's stack of 2, the two layers differ in height by only 0.74 Å, and so are really one denser, buckled layer. The misfit strain of the open face doesn't describe it, and an energy that uses this stack includes that change of structure.", "In r²SCAN+rVV10's stack of 3, the upper two layers differ in height by only 0.53 Å, and so are really one denser, buckled layer. The misfit strain of the open face doesn't describe it, and an energy that uses this stack includes that change of structure.", "Under the stack of 1 an atom of the substrate moved by 0.6 Å in r²SCAN+rVV10, 0.5 Å in PBEsol, 0.6 Å in rev-vdW-DF2 and 0.7 Å in RPBE, so the energy there includes a change of the substrate itself.", "A stack of 1 under which the substrate had torn or sheared, by over 0.8 Å, was 0.04 eV lower in r²SCAN+rVV10, and was set aside."]}, "run_times": ["r²SCAN+rVV10 relaxation of a bulk metal in the DFT code, 2 runs (1 atoms): 8 to 12 s each on 8 vCPUs (AMD EPYC).", "r²SCAN+rVV10 relaxation of a clean slab (11 atoms): 105 s on 16 vCPUs (AMD EPYC).", "r²SCAN+rVV10 relaxation of whole layers, with the search for lower states, in the DFT code, 19 runs (12 to 14 atoms): 354 to 2,361 s each on 8 vCPUs (AMD EPYC, AMD EPYC 9755, Intel Xeon).", "r²SCAN+rVV10 relaxation of whole layers from a shifted start, with no symmetry, in the DFT code, 7 runs (12 to 14 atoms): 171 to 314 s each on 8 vCPUs (AMD EPYC, AMD EPYC 9755, Intel Xeon).", "PBEsol relaxation of a bulk metal in the DFT code, 2 runs (1 atoms): 7 to 8 s each on 8 vCPUs (AMD EPYC).", "PBEsol relaxation of a clean slab (11 atoms): 14 s on 16 vCPUs (AMD EPYC).", "PBEsol relaxation of whole layers, with the search for lower states, in the DFT code, 6 runs (12 to 14 atoms): 86 to 192 s each on 8 vCPUs (AMD EPYC).", "PBEsol relaxation of whole layers from a shifted start, with no symmetry, in the DFT code, 5 runs (12 to 14 atoms): 65 to 343 s each on 8 vCPUs (AMD EPYC, Intel Xeon).", "rev-vdW-DF2 relaxation of a bulk metal in the DFT code, 2 runs (1 atoms): 7 s each on 8 vCPUs (AMD EPYC).", "rev-vdW-DF2 relaxation of a clean slab (11 atoms): 14 s on 16 vCPUs (AMD EPYC).", "rev-vdW-DF2 relaxation of whole layers, with the search for lower states, in the DFT code, 6 runs (12 to 14 atoms): 96 to 226 s each on 8 vCPUs (AMD EPYC).", "rev-vdW-DF2 relaxation of whole layers from a shifted start, with no symmetry, in the DFT code, 5 runs (12 to 14 atoms): 72 to 149 s each on 8 vCPUs (AMD EPYC, Intel Xeon).", "RPBE relaxation of a bulk metal in the DFT code, 2 runs (1 atoms): 7 to 9 s each on 8 vCPUs (AMD EPYC).", "RPBE relaxation of a clean slab (11 atoms): 13 s on 16 vCPUs (AMD EPYC).", "RPBE relaxation of whole layers, with the search for lower states, in the DFT code, 6 runs (12 to 14 atoms): 94 to 372 s each on 8 vCPUs (AMD EPYC, Intel Xeon).", "RPBE relaxation of whole layers from a shifted start, with no symmetry, in the DFT code, 5 runs (12 to 14 atoms): 72 to 383 s each on 8 vCPUs (AMD EPYC, Intel Xeon).", "r²SCAN+rVV10 single point of a clean slab, with the search for lower states, in the DFT code (11 atoms): 126 s on 16 vCPUs (AMD EPYC).", "r²SCAN+rVV10 states of a free atom in the DFT code (1 atoms): 242 s on 8 vCPUs (AMD EPYC).", "PBEsol single point of a clean slab, with the search for lower states, in the DFT code (11 atoms): 58 s on 16 vCPUs (AMD EPYC).", "PBEsol states of a free atom in the DFT code (1 atoms): 30 s on 8 vCPUs (AMD EPYC).", "rev-vdW-DF2 single point of a clean slab, with the search for lower states, in the DFT code (11 atoms): 54 s on 16 vCPUs (AMD EPYC).", "rev-vdW-DF2 states of a free atom in the DFT code (1 atoms): 164 s on 8 vCPUs (AMD EPYC).", "RPBE single point of a clean slab, with the search for lower states, in the DFT code (11 atoms): 54 s on 16 vCPUs (AMD EPYC).", "RPBE states of a free atom in the DFT code (1 atoms): 49 s on 8 vCPUs (AMD EPYC)."]}